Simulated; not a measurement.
{"material": "Pm-3m NbIr₃(100) on I-42m Cu₂CdSnS₄(001)", "family": "metals on semiconductors and insulators", "design": {"substrate": "Cu2CdSnS4", "film": "NbIr3", "fit": 1}, "method": "One abrupt interface between two stoichiometric slabs in vacuum, at 0 K, with the film strained to the substrate. Indices are on the axes of each space group's standard setting. Each crystal was relaxed beforehand in r²SCAN+rVV10 in VASP. The learned potential PET-MAD ranked its faces and endings, and with D3 chose the arrangement, and but for magnetic metals and some other magnets set the film's thinning and inner displacements and each slab's far face, which DFT holds as they are. r²SCAN+rVV10 in our DFT code (PAW, 480 eV, dipole correction) relaxed up to 6 Å on each side of the interface, and the same atoms of each slab alone, for up to three pairs of endings. The values are those of the pair with the highest work of separation less the cost of its two cuts, which is the potential's less what the bare slabs gain in DFT. Band edges are those of the unstrained bulk crystals in HSE06, plus any spin–orbit shift from r²SCAN in VASP, lined up by the atoms' potentials in each slab's middle, and followed to the interface along any field there.", "check_against_measurements": {"summary": "The barriers were compared with published measurements on 249 pairs, whatever face was measured and with a pair's two barriers related by its measured gap, and were 0.45 eV off for electrons and 0.53 for holes (root mean square), with the largest misses on wide gaps. Their differences between two substrates under one metal beat predicting none, though for electrons only narrowly without the gaps of over 5 eV, but those between two metals on one substrate didn't: they were 0.44 eV off against 0.38, though 70% of those measured at 0.2 eV or more had the right sign. The works were compared with those of 62 pairs, mostly from liquid drops on ceramics or glass and then raised by 28% (the median by which the solid metals' calculated surface energies exceed their liquids' measured surface tensions), and were 0.76 J/m² too high on average, most of all on nitrides, SiC and diamond, and their differences were worse than predicting none (1.04 against 0.54 J/m²). The dipole is unchecked. Where two metals' barriers were calculated to differ by 0.65 eV or more, the measured difference was typically a third of that, so a ranking of metals is the calculation's, and may not hold in real contacts. The 25 electron barriers that were calculated at 0.6 eV or less, with 1.5 eV or more for holes, were 0.5 eV too low on average. About a fifth of the library was added after this comparison: most of its magnets, ordered alloys and semimetals, every crystal of over 24 atoms, and those with Pr, Nd or a noble gas. Eleven electron barriers with those metals, seven of them Cr's, were then 0.77 eV off, or 0.43 without Cr on BN, which was 2.2 eV too low. Three more were stopped unfinished.", "properties": {"electron barrier": {"bar": "missed, with an error in a change of substrate of 0.63 eV, against a bar of 0.40 and 1.31 for predicting no change", "least_change_taken_as_resolved": "0.65 eV"}, "hole barrier": {"bar": "missed, with an error in a change of substrate of 0.80 eV, against a bar of 0.40 and 1.71 for predicting no change", "least_change_taken_as_resolved": "0.8 eV"}}, "failed": {"a barrier's change between two metals on one substrate": "an error of 0.44 eV, against a bar of 0.40 and 0.38 for predicting no change", "work of separation": "an error in a change of 1.04 J/m², against a bar of 0.45 and 0.54 for predicting no change"}}, "warnings": ["Nothing tests how far the two crystals would react in time, or whether this interface could be grown. Other faces, endings or oxygen contents can give very different values."], "caution": "Some of these results are doubtful; see the notes after them.", "substrate": {"formula": "Cu2CdSnS4", "space_group": "I-42m", "lattice_lengths_A": [5.559, 5.559, 10.857], "face": "(001)", "cells_in_the_ending": 1, "outer_planes_before_relaxing": "Cu, S₂ at 1.2 Å, CdSn at 2.7 Å (the cut goes through a plane of Cu₂, and leaves it partly filled, with Cu)", "on_the_relaxed_bare_face": "each element's outermost atom lies at a depth of 0.0 Å for Cu, 0.1 Å for S, 1.6 Å for Cd and 1.6 Å for Sn", "hse06_gap_eV": 1.07, "r2scan_rvv10_gap_without_spin_orbit_coupling_eV": 0.29, "spin_orbit_coupling_included": true, "bare_ionisation_energy_eV": 5.59, "bare_electron_affinity_eV": 4.52}, "film": {"formula": "NbIr3", "space_group": "Pm-3m", "lattice_lengths_A": [3.888, 3.888, 3.888], "face": "(100)", "cells_in_the_ending": 1, "outer_planes_before_relaxing": "NbIr, Ir₂ at 1.9 Å", "on_the_relaxed_bare_face": "each element's outermost atom lies at a depth of 0.0 Å for Nb and 0.0 Å for Ir", "note": "The lattice lengths are the unstrained crystal's, and the bare levels the strained film's.", "bare_work_function_eV": 5.03}, "fit": "2 cells of NbIr₃(100) on 1 of Cu₂CdSnS₄(001), with [01-1] along [100], in 30.9 Å² and 64 atoms; the film is strained by +1.1% and +1.1% in the plane and −0.7% along its normal", "values": {"electron_barrier_eV": 0.56, "hole_barrier_eV": 0.51, "work_of_separation_J_per_m2": 2.58, "shortest_distance_across_A": 2.39, "interface_dipole_eV": -0.05}, "standard_errors": {"electron_barrier_eV": 0.2, "hole_barrier_eV": 0.2, "interface_dipole_eV": 0.2}, "definitions": {"electron_barrier_eV": "The substrate's conduction edge less the Fermi level.", "hole_barrier_eV": "The Fermi level less the substrate's valence edge.", "work_of_separation_J_per_m2": "The energy to part the interface into two relaxed slabs, with the film still strained.", "shortest_distance_across_A": "The shortest distance between an atom of the substrate and one of the film.", "interface_dipole_eV": "How far joining raises the film's levels against the substrate's, from where a common vacuum level puts them.", "standard_errors": "Rough allowances for tied endings, a field in a slab, charge in r²SCAN's bands or a semimetal's gap on the k-mesh. They aren't statistical, and leave out the method's own error."}, "search": ["the learned potential PET-MAD, with D3's dispersion, relaxed 32 placings of 2 pairs of endings, and has a work of separation of 2.63 J/m² for this one", "Cu₂CdSnS₄ ends, before relaxing and in one cell of its face, in Cu, S₂ at 1.2 Å, CdSn at 2.7 Å (the cut goes through a plane of Cu₂, and leaves it partly filled, with Cu)", "NbIr₃ ends, before relaxing and in one cell of its face, in NbIr, Ir₂ at 1.9 Å"], "other_endings": ["in the same DFT with NbIr₃ ending in Ir₂, NbIr at 1.9 Å, which ranks 0.09 J/m² behind: electron barrier 0.52 eV, hole barrier 0.55 eV, dipole +0.03 eV and work of separation 2.51 J/m², with a bare work function of 5.07 eV for NbIr₃ and Ir–S nearest across (its joined cell's furthest atom, of S, moved 2.23 Å; less sure, for charge in r²SCAN's own bands, a rearranged joined cell and the start of a reaction or of mixing)"], "bonding": "shortest distance across 2.39 Å (Nb–S, the film's atom first); contacts within 1.17 times their covalent radii and 0.7 Å of both atoms' shortest: Nb–S 9.7 per nm² at 2.39–2.63 Å, Ir–S 6.5 per nm² at 2.42–2.43 Å, Nb–Cu 6.5 per nm² at 2.49–2.80 Å, Ir–Cu 6.5 per nm² at 2.76–2.77 Å", "structure": {"cell_A": [[5.559, 0.0, 0.0], [0.0, 5.559, 0.0], [0.0, 0.0, 50.4]], "symbols": "Cu S S Cd Sn S S Cu Cu S S Cd Sn S S Cu Cu S S Cd Sn S S Cu Cu S S Cd Sn S S Cu Cu S S Cd Sn S S Cu Ir Ir Nb Ir Ir Ir Nb Ir Ir Ir Nb Ir Ir Ir Nb Ir Ir Ir Nb Ir Ir Ir Nb Ir", "substrate_atoms": 40, "positions_from_the_learned_potential_A": [[0.0, 2.79, 7.0], [4.01, 1.35, 7.08], [1.57, 4.21, 7.08], [0.0, 5.56, 8.59], [2.78, 2.78, 8.62], [1.44, 1.43, 10.15], [4.13, 4.12, 10.14], [2.78, 5.55, 11.32], [0.0, 2.77, 11.32], [1.34, 4.22, 12.52], [4.22, 1.34, 12.52], [2.78, 2.78, 14.04], [5.56, 5.56, 14.04], [4.22, 4.22, 15.56], [1.34, 1.34, 15.56], [5.56, 2.78, 16.75], [2.78, 5.56, 16.75], [4.12, 1.44, 17.95], [1.44, 4.12, 17.95], [5.56, 5.56, 19.46], [2.78, 2.78, 19.46], [1.44, 1.44, 20.98], [4.12, 4.12, 20.98], [2.78, 5.56, 22.18], [5.56, 2.78, 22.18], [1.34, 4.22, 23.37], [4.22, 1.34, 23.37], [2.78, 2.78, 24.89], [5.56, 5.56, 24.89], [4.22, 4.22, 26.41], [1.34, 1.34, 26.41], [5.55, 2.74, 27.72], [2.76, 0.01, 27.56], [4.08, 1.36, 28.79], [1.48, 4.15, 28.75], [5.41, 5.31, 30.36], [3.07, 3.03, 30.33], [0.92, 1.98, 31.23], [2.67, 0.13, 32.45], [4.97, 3.29, 32.04], [5.27, 3.04, 43.4], [2.49, 3.05, 43.4], [3.88, 4.44, 41.66], [3.88, 1.66, 41.6], [5.27, 3.05, 39.63], [2.49, 3.05, 39.63], [3.88, 4.44, 37.74], [3.89, 1.66, 37.71], [5.32, 3.0, 35.78], [2.46, 3.03, 35.76], [3.92, 4.39, 34.02], [3.87, 1.66, 33.92], [2.49, 0.26, 43.4], [5.27, 0.27, 43.4], [1.1, 1.66, 41.66], [1.1, 4.43, 41.6], [2.49, 0.27, 39.63], [5.27, 0.27, 39.63], [1.11, 1.65, 37.78], [1.1, 4.43, 37.72], [2.46, 0.28, 35.8], [5.29, 0.29, 35.77], [1.04, 1.72, 33.7], [1.1, 4.48, 33.89]], "relaxed_positions_A": [[0.0, 2.79, 7.0], [4.01, 1.35, 7.08], [1.57, 4.21, 7.08], [0.0, 5.56, 8.59], [2.78, 2.78, 8.62], [1.44, 1.43, 10.15], [4.13, 4.12, 10.14], [2.78, 5.55, 11.32], [0.0, 2.77, 11.32], [1.34, 4.22, 12.52], [4.22, 1.34, 12.52], [2.78, 2.78, 14.04], [5.56, 5.56, 14.04], [4.22, 4.22, 15.56], [1.34, 1.34, 15.56], [5.56, 2.78, 16.75], [2.78, 5.56, 16.75], [4.12, 1.44, 17.95], [1.44, 4.12, 17.95], [5.56, 5.56, 19.46], [2.78, 2.78, 19.46], [1.44, 1.44, 20.98], [4.12, 4.12, 20.98], [2.78, 5.56, 22.18], [5.56, 2.78, 22.18], [1.34, 4.22, 23.37], [4.22, 1.34, 23.37], [2.78, 2.78, 24.89], [5.56, 5.56, 24.89], [4.22, 4.22, 26.41], [1.34, 1.34, 26.41], [5.53, 2.75, 27.71], [2.75, -0.0, 27.56], [4.08, 1.33, 28.79], [1.5, 4.12, 28.76], [5.44, 5.31, 30.35], [3.07, 2.98, 30.35], [0.92, 1.96, 31.22], [2.66, 0.13, 32.48], [4.99, 3.31, 32.05], [5.28, 3.05, 43.42], [2.5, 3.05, 43.42], [3.89, 4.44, 41.68], [3.88, 1.66, 41.62], [5.27, 3.05, 39.65], [2.49, 3.05, 39.65], [3.88, 4.45, 37.76], [3.89, 1.66, 37.74], [5.31, 3.02, 35.81], [2.47, 3.04, 35.79], [3.94, 4.4, 34.03], [3.86, 1.65, 33.94], [2.5, 0.27, 43.42], [5.28, 0.27, 43.42], [1.11, 1.66, 41.68], [1.11, 4.44, 41.62], [2.5, 0.27, 39.65], [5.27, 0.27, 39.65], [1.11, 1.66, 37.8], [1.1, 4.44, 37.74], [2.47, 0.3, 35.83], [5.29, 0.29, 35.8], [1.02, 1.75, 33.75], [1.11, 4.48, 33.91]], "largest_force_eV_per_A": 0.035}, "notes_on_the_results": {"known_limit": "Against measurements of liquid metals on crystals with a gap, this method's works of separation did worse than predicting no change. They are those of ideal, clean faces, and can be many times the measured ones, above all on diamond, SiC and nitrides. Our DFT code often warns that a k-mesh, which is shifted off Γ, lacks the crystal's symmetry. For 107 bulk crystals with that warning, the HSE06 gaps were within 0.1 eV of VASP's. Its effect on the slabs is untested. ", "warnings": ["Cu₂CdSnS₄'s bare levels, and so the dipole, are those of its partly filled plane, and may be far from a real surface's. So may the line-up, where the crystals hardly bond.", "The Fermi level has reached r²SCAN's own valence band, whose carriers hold it back, so the barriers are less sure. The edges are read just behind the relaxed atoms.", "The joined cell has rearranged, moving an atom of S in Cu₂CdSnS₄ by 2.2 Å, and another search could end elsewhere.", "The crystals have begun to react or mix, and the values include that. These atoms have lost at least half of their shortest bonds to their own crystal, and are bonded to the other: 1 S of Cu₂CdSnS₄ (from Sn to Nb) and 1 Cu of Cu₂CdSnS₄ (from S to Nb)."]}, "run_times": ["structure search with the learned potential PET-MAD and D3 (64 atoms): 171 s on 16 vCPUs (AMD EPYC).", "r²SCAN+rVV10 potentials and edges of a bulk crystal in our DFT code (8 atoms): 5 s on 16 vCPUs (AMD EPYC).", "HSE06 band edges of a bulk crystal in our DFT code (8 atoms): 10 s on 16 vCPUs (AMD EPYC).", "r²SCAN+rVV10 relaxation of a slab in our DFT code, 5 runs (24 to 64 atoms): 31 to 391 s each on 16 vCPUs (Intel Xeon).", "r²SCAN+rVV10 single point of a slab in our DFT code, 5 runs (24 to 64 atoms): 27 to 320 s each on 16 vCPUs (AMD EPYC, Intel Xeon)."]}